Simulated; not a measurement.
{"formula": "BaSi2P2", "space_group": "P4_2mc", "property": "lattice thermal conductivity", "of": {"temperature_K": 600}, "method": {"name": "the phonons' Boltzmann equation with three-phonon, four-phonon and isotope scattering, and wave-like tunnelling between branches, on forces from r²SCAN", "program": "The DFT code, phono3py 4.13 and FourPhonon 1.3, with our own scripts for the force constants", "known_error": "In our test of r²SCAN near 300 K on 44 crystals that are bonded in three dimensions, it lay typically 13% above single crystals' measured values and 50% above polycrystals', and one in ten was off by a factor of 2."}, "notes": ["The crystal is taken as perfectly ordered, and any mixing of its elements on one kind of site, as in a solid solution, would usually lower the conductivity, and greatly if their masses differ widely.", "The conductivity is a mean over directions, for the perfect lattice as it is at 0 K, whether or not that survives to this temperature.", "The force constants were fitted to the forces in 70 randomly displaced supercells, with Born charges found by perturbation theory with r²SCAN.", "The strongest bonds set the cubic forces' share, which says little of a loosely held atom.", "The carriers' medians are weighted by the heat that each mode carries, and that of the free path needn't be the product of the other two. These medians follow whichever modes still carry the heat, so more scattering can raise them.", "Branches are counted from the lowest at each wavevector.", "The phonons' mesh has 343 wavevectors, and a listed mode's share of the heat is that of all its equivalent wavevectors together. The modes nearest Γ also stand for the longer waves that the mesh misses, so their shares, and those of the lowest frequencies, depend on the mesh.", "Tunnelling between branches is in the conductivity, and is left out of the shares of the heat and of the medians.", "An element's sites are numbered in the order in which the structure lists them.", "Wavevectors q are in the reciprocal axes of the conventional cell."], "structure": {"cell": {"a": 7.509, "c": 8.347}, "sites": [["Ba", "2a", 0, 0, 0], ["Ba", "2c", 0, 0.5, 0.0302], ["Si", "4e", 0.1671, 0.5, 0.6136], ["Si", "4e", 0.3347, 0.5, 0.3704], ["P", "8f", 0.2382, 0.257, 0.7578]], "relaxed_in": "r²SCAN", "starting_structure": "a guess, made by putting other elements into another crystal's structure, and relaxing or resizing it with learned potentials"}, "values": {"conductivity_W_per_m_K": 1.7, "conductivity_by_axis_W_per_m_K": {"a": 1.6, "b": 1.6, "c": 1.7}, "isotopically_pure_conductivity_W_per_m_K": 1.7, "conductivity_in_100_nm_grains_W_per_m_K": 1.1, "conductivity_by_axis_within_one_100_nm_grain_W_per_m_K": {"a": 1.1, "b": 1.1, "c": 1.0}, "frequency_below_which_heat_is_carried_in_100_nm_grains_cm-1": {"50%": 47, "90%": 191}, "percent_of_heat_by_the_lowest_three_branches_in_100_nm_grains": 60, "lattice_thermal_diffusivity_mm2_per_s": 0.98, "isochoric_heat_capacity_MJ_per_m3_K": 1.69, "heat_carriers": {"median_free_path_nm": 44, "median_speed_km_per_s": 3.0, "median_lifetime_ps": 15, "percent_of_heat_capacity_that_carries_half_the_heat": 0.21}, "frequency_below_which_heat_is_carried_cm-1": {"50%": 36, "90%": 136}, "percent_of_heat_by_frequency_cm-1": {"0 to 25": 6, "25 to 50": 68, "50 to 75": 7, "75 to 100": 5, "100 to 125": 3, "125 to 150": 2, "150 to 175": 2, "175 to 200": 2, "200 to 225": 1, "over 225": 4}, "percent_of_heat_by_branch": {"1": 16, "2": 30, "3": 30, "4": 1, "5": 1, "6": 1, "7 to 60": 22}, "modes_that_carry_the_most_heat": [{"branch": 2, "at": "q = (1/7, 0, 1/7)", "equivalent_wavevectors": 8, "frequency_cm-1": 28, "speed_km_per_s": 3.0, "lifetime_ps": 74, "percent_of_heat": 15.1}, {"branch": 3, "at": "q = (1/7, 0, 0)", "equivalent_wavevectors": 4, "frequency_cm-1": 36, "speed_km_per_s": 5.4, "lifetime_ps": 34, "percent_of_heat": 13.5}, {"branch": 3, "at": "q = (0, 0, 1/7)", "equivalent_wavevectors": 2, "frequency_cm-1": 32, "speed_km_per_s": 5.3, "lifetime_ps": 53, "percent_of_heat": 9.0}, {"branch": 3, "at": "q = (1/7, 0, 1/7)", "equivalent_wavevectors": 8, "frequency_cm-1": 47, "speed_km_per_s": 4.8, "lifetime_ps": 9.0, "percent_of_heat": 4.6}, {"branch": 2, "at": "q = (1/7, 1/7, 0)", "equivalent_wavevectors": 4, "frequency_cm-1": 32, "speed_km_per_s": 3.1, "lifetime_ps": 36, "percent_of_heat": 4.0}, {"branch": 1, "at": "q = (1/7, 1/7, 1/7)", "equivalent_wavevectors": 8, "frequency_cm-1": 32, "speed_km_per_s": 2.8, "lifetime_ps": 18, "percent_of_heat": 2.7}, {"branch": 1, "at": "q = (1/7, 0, 0)", "equivalent_wavevectors": 4, "frequency_cm-1": 18, "speed_km_per_s": 2.8, "lifetime_ps": 25, "percent_of_heat": 2.6}, {"branch": 2, "at": "q = (1/7, 1/7, 1/7)", "equivalent_wavevectors": 8, "frequency_cm-1": 36, "speed_km_per_s": 2.8, "lifetime_ps": 16, "percent_of_heat": 2.6}], "heat_capacity_weighted_anharmonic_linewidth_percent_of_frequency": 2.7, "cubic_forces_at_classical_thermal_displacements_percent_of_harmonic": 25, "four_phonon_percent_of_heat_carrying_phonons_scattering": 13, "tunnelling_percent_of_conductivity": 13}, "ground_state": {"method": "r²SCAN", "program": "dft", "energy_above_hull_meV_per_atom": 0, "magnetic_order": "none"}, "notes_on_the_results": {"notes": ["The conductivity would be 15% higher without four-phonon scattering, and unchanged in the relaxation-time approximation.", "Our own correction for the longest sound waves, which phono3py's mesh samples poorly, gives 19% of the conductivity.", "The grains' walls are taken to scatter every phonon. The conductivity in grains includes 0.22 W/(m K) of tunnelling, which was calculated again with the walls' scattering added to the modes' widths. The values by axis within one grain include tunnelling.", "Tunnelling isn't calculated again for the mean values without four-phonon scattering and with one isotope of each element, but is held at 0.22 W/(m K).", "By the fitted force constants, the lowest optical mode at Γ is 54 cm⁻¹, moving the atoms mostly perpendicular to c, with 99% of its kinetic energy on Ba (67% on Ba1 and 32% on Ba2); and the lowest mode of the waves that double the cell, at X, is 50 cm⁻¹, moving the atoms mostly perpendicular to c, with 93% of its kinetic energy on Ba (75% on Ba1 and 18% on Ba2). A mode can be low because its atoms are heavy, so these shares needn't show which atom is held most loosely.", "A separate calculation of its harmonic spectrum, by frozen waves, found no imaginary mode at its own wavevectors.", "The remaining notes are on the crystal's structure and ground state.", "At its size, the gap in r²SCAN is typically 20 to 40% too narrow, by our tests, and can be under half the real one."]}, "run_times": {"this_property": ["Drawing of randomly displaced supercells: 2 s on 4 vCPUs (Intel Xeon).", "r²SCAN single point, 74 runs: from 7 s (60 atoms, 4 k-points) to 28 s (100 atoms, 9 k-points) on 16 vCPUs, summing to 18 min.", "r²SCAN DFPT permittivity and Born charges with their ground state (20 atoms, 48 k-points, further k-points of its own for the field's response): 55 s on 16 vCPUs (AMD EPYC).", "phono3py and FourPhonon, phonon Boltzmann transport with three-phonon scattering and randomly sampled four-phonon processes, after a fit of force constants to given forces (20 atoms, 343 three-phonon q-points): 2.7 min on 16 vCPUs (Intel Xeon).", "Together these used 5.7 vCPU-hours."]}}